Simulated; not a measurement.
{"material": "P6₃/mcm Zr₅Si₃(10-10) on F-43m YNiSb(110)", "family": "metals on semiconductors and insulators", "design": {"substrate": "YNiSb", "film": "Zr5Si3", "fit": 1}, "method": "One abrupt interface between two stoichiometric slabs in vacuum, at 0 K, with the film strained to the substrate. Indices are on the axes of each space group's standard setting. Each crystal was relaxed beforehand in r²SCAN+rVV10 in VASP. The learned potential PET-MAD ranked its faces and endings, and with D3 chose the arrangement, and but for magnetic metals and some other magnets set the film's thinning and inner displacements and each slab's far face, which DFT holds as they are. r²SCAN+rVV10 in our DFT code (PAW, 480 eV, dipole correction) relaxed up to 6 Å on each side of the interface, and the same atoms of each slab alone, for up to three pairs of endings. The values are those of the pair with the highest work of separation less the cost of its two cuts, which is the potential's less what the bare slabs gain in DFT. Band edges are those of the unstrained bulk crystals in HSE06, plus any spin–orbit shift from r²SCAN in VASP, lined up by the atoms' potentials in each slab's middle, and followed to the interface along any field there.", "check_against_measurements": {"summary": "The barriers were compared with published measurements on 249 pairs, whatever face was measured and with a pair's two barriers related by its measured gap, and were 0.45 eV off for electrons and 0.53 for holes (root mean square), with the largest misses on wide gaps. Their differences between two substrates under one metal beat predicting none, though for electrons only narrowly without the gaps of over 5 eV, but those between two metals on one substrate didn't: they were 0.44 eV off against 0.38, though 70% of those measured at 0.2 eV or more had the right sign. The works were compared with those of 62 pairs, mostly from liquid drops on ceramics or glass and then raised by 28% (the median by which the solid metals' calculated surface energies exceed their liquids' measured surface tensions), and were 0.76 J/m² too high on average, most of all on nitrides, SiC and diamond, and their differences were worse than predicting none (1.04 against 0.54 J/m²). The dipole is unchecked. Where two metals' barriers were calculated to differ by 0.65 eV or more, the measured difference was typically a third of that, so a ranking of metals is the calculation's, and may not hold in real contacts. The 25 electron barriers that were calculated at 0.6 eV or less, with 1.5 eV or more for holes, were 0.5 eV too low on average. About a fifth of the library was added after this comparison: most of its magnets, ordered alloys and semimetals, every crystal of over 24 atoms, and those with Pr, Nd or a noble gas. Eleven electron barriers with those metals, seven of them Cr's, were then 0.77 eV off, or 0.43 without Cr on BN, which was 2.2 eV too low. Three more were stopped unfinished.", "properties": {"electron barrier": {"bar": "missed, with an error in a change of substrate of 0.63 eV, against a bar of 0.40 and 1.31 for predicting no change", "least_change_taken_as_resolved": "0.65 eV"}, "hole barrier": {"bar": "missed, with an error in a change of substrate of 0.80 eV, against a bar of 0.40 and 1.71 for predicting no change", "least_change_taken_as_resolved": "0.8 eV"}}, "failed": {"a barrier's change between two metals on one substrate": "an error of 0.44 eV, against a bar of 0.40 and 0.38 for predicting no change", "work of separation": "an error in a change of 1.04 J/m², against a bar of 0.45 and 0.54 for predicting no change"}}, "known_limit": "Against measurements of liquid metals on crystals with a gap, this method's works of separation did worse than predicting no change. They are those of ideal, clean faces, and can be many times the measured ones, above all on diamond, SiC and nitrides. Our DFT code often warns that a k-mesh, which is shifted off Γ, lacks the crystal's symmetry. For 107 bulk crystals with that warning, the HSE06 gaps were within 0.1 eV of VASP's. Its effect on the slabs is untested.", "warnings": ["Nothing tests how far the two crystals would react in time, or whether this interface could be grown. Other faces, endings or oxygen contents can give very different values."], "substrate": {"formula": "YNiSb", "space_group": "F-43m", "lattice_lengths_A": [6.312, 6.312, 6.312], "face": "(110)", "cells_in_the_ending": 1, "outer_planes_before_relaxing": "YNiSb, YNiSb at 2.2 Å", "on_the_relaxed_bare_face": "each element's outermost atom lies at a depth of 0.0 Å for Sb, 0.1 Å for Y and 0.3 Å for Ni", "hse06_gap_eV": 0.4, "r2scan_rvv10_gap_without_spin_orbit_coupling_eV": 0.4, "spin_orbit_coupling_included": true, "bare_ionisation_energy_eV": 3.8, "bare_electron_affinity_eV": 3.4}, "film": {"formula": "Zr5Si3", "space_group": "P6_3/mcm", "lattice_lengths_A": [7.985, 7.985, 5.552], "face": "(10-10)", "cells_in_the_ending": 1, "outer_planes_before_relaxing": "Zr₂, Zr₂ at 0.5 Å, Si₂ at 0.9 Å, Si₂ at 2.5 Å", "on_the_relaxed_bare_face": "each element's outermost atom lies at a depth of 0.0 Å for Zr and 0.8 Å for Si", "note": "The lattice lengths are the unstrained crystal's, and the bare levels the strained film's.", "bare_work_function_eV": 3.93}, "fit": "2 cells of Zr₅Si₃(10-10) on 3 of YNiSb(110), with [1-210] along [1-1-2], in 84.5 Å² and 154 atoms; the film is strained by −1.5% and −3.2% in the plane and +1.5% along its normal", "values": {"electron_barrier_eV": 0.23, "hole_barrier_eV": 0.17, "work_of_separation_J_per_m2": 2.76, "shortest_distance_across_A": 2.61, "interface_dipole_eV": 0.29}, "standard_errors": {"work_of_separation_J_per_m2": 0.1, "electron_barrier_eV": 0.08, "hole_barrier_eV": 0.08, "interface_dipole_eV": 0.34, "shortest_distance_across_A": 0.17}, "definitions": {"electron_barrier_eV": "The substrate's conduction edge less the Fermi level.", "hole_barrier_eV": "The Fermi level less the substrate's valence edge.", "work_of_separation_J_per_m2": "The energy to part the interface into two relaxed slabs, with the film still strained.", "shortest_distance_across_A": "The shortest distance between an atom of the substrate and one of the film.", "interface_dipole_eV": "How far joining raises the film's levels against the substrate's, from where a common vacuum level puts them.", "standard_errors": "Rough allowances for tied endings, a field in a slab, charge in r²SCAN's bands or a semimetal's gap on the k-mesh. They aren't statistical, and leave out the method's own error."}, "search": ["the learned potential PET-MAD, with D3's dispersion, relaxed 30 placings of 3 pairs of endings, and has a work of separation of 2.72 J/m² for this one", "YNiSb ends, before relaxing and in one cell of its face, in YNiSb, YNiSb at 2.2 Å", "Zr₅Si₃ ends, before relaxing and in one cell of its face, in Zr₂, Zr₂ at 0.5 Å, Si₂ at 0.9 Å, Si₂ at 2.5 Å"], "other_endings": ["in the same DFT with Zr₅Si₃ ending in Si₂, Zr₂ at 0.4 Å, Zr₂ at 0.9 Å, Zr₂Si₂ at 2.7 Å, which ranks 0.10 J/m² behind: electron barrier 0.07 eV, hole barrier 0.33 eV, dipole +0.98 eV and work of separation 2.57 J/m², with a bare work function of 4.45 eV for Zr₅Si₃ and Si–Ni nearest across (its joined cell's furthest atom, of Ni, moved 0.97 Å)", "in the same DFT with Zr₅Si₃ ending in Zr₂Si₂, Zr₂ at 1.8 Å, Zr₂ at 2.3 Å, Si₂ at 2.7 Å, which ranks 0.53 J/m² behind: electron barrier 0.16 eV, hole barrier 0.24 eV, dipole +0.13 eV and work of separation 2.25 J/m², with a bare work function of 3.69 eV for Zr₅Si₃ and Si–Ni nearest across (its joined cell's furthest atom, of Ni, moved 1.75 Å; less sure, for a rearranged joined cell and the start of a reaction or of mixing)", "another pair of endings ties with the first, in this ranking or in the potential's alone, so its values could have come first"], "bonding": "shortest distance across 2.61 Å (Zr–Ni, the film's atom first); contacts within 1.17 times their covalent radii and 0.7 Å of both atoms' shortest: Zr–Ni 8.3 per nm² at 2.61–3.23 Å, Zr–Sb 8.3 per nm² at 2.98–3.35 Å, Si–Y 2.4 per nm² at 3.09–3.40 Å, Zr–Y 7.1 per nm² at 3.12–3.51 Å", "structure": {"cell_A": [[4.463, 6.312, 0.0], [-8.927, 6.312, 0.0], [0.0, 0.0, 48.0]], "symbols": "Y Ni Sb Y Ni Sb Y Ni Sb Y Ni Sb Y Ni Sb Y Ni Sb Y Ni Sb Y Ni Sb Y Ni Sb Y Ni Sb Y Ni Sb Y Ni Sb Y Ni Sb Y Ni Sb Y Ni Sb Y Ni Sb Y Ni Sb Y Ni Sb Y Ni Sb Y Ni Sb Y Ni Sb Y Ni Sb Y Ni Sb Y Ni Sb Y Ni Sb Y Ni Sb Y Ni Sb Y Ni Sb Y Ni Sb Y Ni Sb Zr Zr Si Si Zr Zr Zr Zr Si Si Si Si Zr Zr Zr Zr Zr Zr Si Si Zr Zr Zr Zr Si Si Si Si Zr Zr Zr Zr Zr Zr Si Si Zr Zr Zr Zr Si Si Si Si Zr Zr Zr Zr Zr Zr Si Si Zr Zr Zr Zr Si Si Si Si Zr Zr Zr Zr", "substrate_atoms": 90, "positions_from_the_learned_potential_A": [[-2.23, 9.51, 6.8], [-4.47, 7.82, 6.99], [-2.23, 6.38, 6.74], [-4.46, 6.31, 9.05], [-2.23, 11.02, 9.04], [-4.47, 9.48, 9.02], [-2.23, 9.47, 11.27], [-4.46, 7.89, 11.27], [-2.23, 6.31, 11.27], [-4.46, 6.31, 13.5], [-6.69, 4.73, 13.5], [-4.46, 9.47, 13.5], [-2.23, 9.47, 15.74], [-4.46, 7.89, 15.74], [-2.23, 6.31, 15.74], [-4.46, 6.31, 17.97], [-6.69, 4.73, 17.97], [-4.46, 9.47, 17.97], [-2.23, 9.47, 20.2], [-4.46, 7.89, 20.2], [-2.23, 6.31, 20.2], [-4.45, 6.3, 22.44], [-2.23, 11.04, 22.42], [-4.48, 9.46, 22.42], [-2.29, 9.45, 24.63], [-4.47, 7.85, 24.67], [-2.21, 6.31, 24.71], [-4.47, 6.3, 26.96], [-2.29, 11.06, 26.9], [-4.45, 9.49, 27.04], [2.23, 3.2, 6.8], [-0.0, 1.51, 6.99], [-6.69, 6.38, 6.74], [-4.46, 12.62, 9.05], [2.23, 4.71, 9.04], [-0.0, 3.17, 9.02], [2.23, 3.16, 11.27], [0.0, 1.58, 11.27], [-6.69, 6.31, 11.27], [0.0, 0.0, 13.5], [2.23, 4.73, 13.5], [0.0, 3.16, 13.5], [-6.69, 9.47, 15.74], [0.0, 1.58, 15.74], [-6.69, 6.31, 15.74], [0.0, 0.0, 17.97], [2.23, 4.73, 17.97], [0.0, 3.16, 17.97], [2.23, 3.16, 20.2], [0.0, 1.58, 20.2], [-6.69, 6.31, 20.2], [-4.46, 12.62, 22.42], [2.23, 4.73, 22.44], [0.02, 3.17, 22.4], [-6.65, 9.46, 24.69], [0.02, 1.59, 24.55], [-6.68, 6.29, 24.65], [-0.04, 0.15, 26.75], [2.19, 4.73, 27.07], [0.01, 3.26, 26.85], [-2.23, 3.2, 6.8], [-0.0, 7.82, 6.99], [2.23, 6.38, 6.74], [0.0, 6.31, 9.05], [-2.23, 4.71, 9.04], [-4.47, 3.17, 9.02], [-2.23, 3.16, 11.27], [0.0, 7.89, 11.27], [2.23, 6.31, 11.27], [0.0, 6.31, 13.5], [-2.23, 4.73, 13.5], [-4.46, 3.16, 13.5], [-2.23, 3.16, 15.74], [-0.0, 7.89, 15.74], [2.23, 6.31, 15.74], [0.0, 6.31, 17.97], [-2.23, 4.73, 17.97], [-4.46, 3.16, 17.97], [-2.23, 3.16, 20.2], [-0.0, 7.89, 20.2], [2.23, 6.31, 20.2], [-0.01, 6.31, 22.41], [-2.23, 4.73, 22.42], [-0.01, 9.46, 22.42], [-2.19, 3.17, 24.63], [-0.0, 7.9, 24.59], [2.18, 6.3, 24.65], [0.02, 6.53, 26.99], [-2.13, 4.74, 27.07], [-4.46, 3.28, 26.66], [-0.0, 2.19, 41.22], [-4.51, 10.01, 41.22], [1.58, 4.41, 41.26], [-6.08, 7.79, 41.26], [2.75, 6.08, 39.56], [-7.26, 6.12, 39.56], [-4.48, 7.68, 38.96], [-6.71, 9.25, 38.96], [-4.23, 10.4, 38.59], [-0.27, 1.8, 38.59], [1.97, 4.96, 37.03], [-6.47, 7.24, 37.03], [-2.25, 10.83, 36.63], [-4.48, 12.41, 36.63], [-5.03, 9.28, 36.1], [0.52, 2.92, 36.1], [2.19, 5.28, 34.31], [-6.69, 6.92, 34.31], [-0.65, 1.26, 34.31], [-3.85, 10.94, 34.31], [0.51, 2.91, 32.51], [-5.05, 9.27, 32.6], [-2.24, 10.83, 32.0], [-4.49, 12.43, 32.06], [-6.49, 7.28, 31.59], [1.99, 4.87, 31.6], [-0.22, 1.74, 29.98], [-4.33, 10.44, 30.22], [-4.48, 7.77, 29.77], [-6.73, 9.22, 29.29], [-7.19, 6.04, 29.26], [2.67, 6.02, 29.28], [-4.46, 5.34, 41.22], [-0.04, 6.85, 41.22], [-2.89, 7.56, 41.26], [-1.62, 4.63, 41.26], [-1.71, 9.23, 39.56], [-2.79, 2.96, 39.56], [-0.02, 4.52, 38.96], [-2.25, 6.1, 38.96], [0.23, 7.24, 38.59], [-4.73, 4.95, 38.59], [-2.5, 8.12, 37.03], [-2.0, 4.08, 37.03], [2.21, 7.68, 36.63], [-0.02, 9.26, 36.63], [-0.56, 6.12, 36.1], [-3.94, 6.08, 36.1], [-2.27, 8.43, 34.31], [-2.23, 3.76, 34.31], [-5.12, 4.42, 34.31], [0.61, 7.78, 34.31], [-3.92, 6.09, 32.56], [-0.53, 6.12, 32.48], [2.21, 7.68, 31.96], [-0.01, 9.26, 31.94], [-1.98, 4.09, 31.55], [-2.48, 8.13, 31.59], [-4.72, 4.99, 30.05], [0.21, 7.29, 29.95], [-0.02, 4.52, 29.57], [-2.26, 6.13, 29.63], [-2.71, 2.98, 29.03], [-1.78, 9.31, 29.04]], "relaxed_positions_A": [[-2.23, 9.51, 6.8], [-4.47, 7.82, 6.99], [-2.23, 6.38, 6.74], [-4.46, 6.31, 9.05], [-2.23, 11.02, 9.04], [-4.47, 9.48, 9.02], [-2.23, 9.47, 11.27], [-4.46, 7.89, 11.27], [-2.23, 6.31, 11.27], [-4.46, 6.31, 13.5], [-6.69, 4.73, 13.5], [-4.46, 9.47, 13.5], [-2.23, 9.47, 15.74], [-4.46, 7.89, 15.74], [-2.23, 6.31, 15.74], [-4.46, 6.31, 17.97], [-6.69, 4.73, 17.97], [-4.46, 9.47, 17.97], [-2.23, 9.47, 20.2], [-4.46, 7.89, 20.2], [-2.23, 6.31, 20.2], [-4.45, 6.31, 22.44], [-2.23, 11.04, 22.42], [-4.47, 9.46, 22.42], [-2.29, 9.47, 24.65], [-4.46, 7.88, 24.68], [-2.21, 6.33, 24.69], [-4.46, 6.29, 26.95], [-2.31, 11.08, 26.97], [-4.46, 9.47, 27.01], [2.23, 3.2, 6.8], [-0.0, 1.51, 6.99], [-6.69, 6.38, 6.74], [-4.46, 12.62, 9.05], [2.23, 4.71, 9.04], [-0.0, 3.17, 9.02], [2.23, 3.16, 11.27], [0.0, 1.58, 11.27], [-6.69, 6.31, 11.27], [0.0, 0.0, 13.5], [2.23, 4.73, 13.5], [0.0, 3.16, 13.5], [-6.69, 9.47, 15.74], [0.0, 1.58, 15.74], [-6.69, 6.31, 15.74], [0.0, 0.0, 17.97], [2.23, 4.73, 17.97], [0.0, 3.16, 17.97], [2.23, 3.16, 20.2], [0.0, 1.58, 20.2], [-6.69, 6.31, 20.2], [-4.46, 12.62, 22.42], [2.23, 4.73, 22.44], [0.02, 3.16, 22.41], [-6.65, 9.47, 24.67], [0.01, 1.59, 24.57], [-6.68, 6.31, 24.65], [-0.03, 0.14, 26.78], [2.2, 4.8, 27.03], [0.04, 3.26, 26.8], [-2.23, 3.2, 6.8], [-0.0, 7.82, 6.99], [2.23, 6.38, 6.74], [0.0, 6.31, 9.05], [-2.23, 4.71, 9.04], [-4.47, 3.17, 9.02], [-2.23, 3.16, 11.27], [0.0, 7.89, 11.27], [2.23, 6.31, 11.27], [0.0, 6.31, 13.5], [-2.23, 4.73, 13.5], [-4.46, 3.16, 13.5], [-2.23, 3.16, 15.74], [0.0, 7.89, 15.74], [2.23, 6.31, 15.74], [0.0, 6.31, 17.97], [-2.23, 4.73, 17.97], [-4.46, 3.16, 17.97], [-2.23, 3.16, 20.2], [0.0, 7.89, 20.2], [2.23, 6.31, 20.2], [-0.01, 6.31, 22.42], [-2.23, 4.74, 22.42], [-0.01, 9.47, 22.42], [-2.2, 3.19, 24.64], [0.0, 7.91, 24.6], [2.19, 6.32, 24.65], [-0.02, 6.51, 26.99], [-2.12, 4.73, 27.12], [-4.45, 3.26, 26.7], [-0.0, 2.18, 41.26], [-4.51, 10.0, 41.26], [1.57, 4.4, 41.31], [-6.08, 7.78, 41.31], [2.75, 6.07, 39.6], [-7.26, 6.11, 39.6], [-4.49, 7.67, 39.0], [-6.72, 9.25, 39.0], [-4.23, 10.39, 38.63], [-0.27, 1.79, 38.63], [1.96, 4.95, 37.08], [-6.47, 7.23, 37.08], [-2.25, 10.83, 36.68], [-4.48, 12.4, 36.68], [-5.03, 9.27, 36.15], [0.52, 2.92, 36.15], [2.19, 5.27, 34.35], [-6.69, 6.91, 34.35], [-0.66, 1.25, 34.35], [-3.85, 10.93, 34.35], [0.5, 2.89, 32.56], [-5.03, 9.25, 32.65], [-2.25, 10.82, 32.03], [-4.5, 12.41, 32.11], [-6.48, 7.27, 31.65], [1.97, 4.87, 31.65], [-0.22, 1.7, 30.01], [-4.35, 10.46, 30.23], [-4.49, 7.81, 29.78], [-6.73, 9.25, 29.28], [-7.15, 6.07, 29.3], [2.63, 5.99, 29.31], [-4.47, 5.33, 41.26], [-0.05, 6.85, 41.26], [-2.89, 7.56, 41.31], [-1.62, 4.62, 41.31], [-1.71, 9.22, 39.6], [-2.8, 2.96, 39.6], [-0.02, 4.51, 39.0], [-2.25, 6.09, 39.0], [0.23, 7.24, 38.63], [-4.74, 4.94, 38.63], [-2.5, 8.11, 37.08], [-2.01, 4.07, 37.08], [2.21, 7.67, 36.68], [-0.02, 9.25, 36.68], [-0.57, 6.11, 36.15], [-3.94, 6.07, 36.15], [-2.28, 8.43, 34.35], [-2.23, 3.76, 34.35], [-5.12, 4.41, 34.35], [0.61, 7.77, 34.35], [-3.94, 6.08, 32.58], [-0.53, 6.11, 32.53], [2.21, 7.67, 32.0], [-0.01, 9.25, 32.01], [-2.0, 4.09, 31.6], [-2.47, 8.1, 31.61], [-4.7, 4.96, 30.07], [0.17, 7.29, 29.98], [-0.03, 4.48, 29.57], [-2.27, 6.09, 29.64], [-2.7, 2.97, 29.09], [-1.82, 9.33, 29.06]], "largest_force_eV_per_A": 0.023}, "run_times": ["structure search with the learned potential PET-MAD and D3 (154 atoms): 271 s on 16 vCPUs (AMD EPYC).", "r²SCAN+rVV10 potentials and edges of a bulk crystal in our DFT code (3 atoms): 7 s on 16 vCPUs (Intel Xeon).", "HSE06 band edges of a bulk crystal in our DFT code (3 atoms): 7 s on 16 vCPUs (AMD EPYC).", "r²SCAN+rVV10 relaxation of a slab in our DFT code, 7 runs (64 to 154 atoms): 35 to 499 s each on 16 vCPUs (AMD EPYC, Intel Xeon).", "r²SCAN+rVV10 single point of a slab in our DFT code, 3 runs (154 atoms): 206 to 430 s each on 60 vCPUs (AMD EPYC).", "r²SCAN+rVV10 single point of a slab in our DFT code, 4 runs (64 to 90 atoms): 40 to 84 s each on 16 vCPUs (AMD EPYC)."]}